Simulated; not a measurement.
{"property": "nucleation of a metal on a surface: a small cluster, flat against heaped", "metal": "W", "atoms": 3, "substrate": "TiN(111), with a full layer of O in the places of the next N, and H on one O in three", "series": ["W clusters on TiN(111), with a full layer of O in the places of the next N, and H on one O in three, by the number of atoms", "Clusters of 3 atoms on TiN(111), with a full layer of O in the places of the next N, and H on one O in three, by the metal", "Clusters of 3 W atoms, by the substrate"], "slab": "The slab was cut from the bulk crystal, with 7 atomic layers, of which 4 are Ti. The lowest 3 are held at the bulk's places. A held layer of O covers its back. Its cell has 112 atoms. The full, ordered layer is an idealised ending.", "method": "Plane-wave PAW DFT, with a dipole correction, a 3×3 k-mesh and 0.15 eV of Gaussian smearing, from which the energies are extrapolated to none. r²SCAN+rVV10 (cutoff 570 eV) chose the structures. RPBE (510 eV) and PBEsol (510 eV) relaxed those again wherever they give a value, with no wider search. All are on r²SCAN+rVV10's lattice. In the DFT code each final energy had a search for lower electronic states with collinear spins, which doesn't try every magnetic order. There is no spin–orbit, zero-point or thermal term, and no vibrations were calculated. The free atom is in each method's lowest state, which needn't be the real atom's.", "search": "The learned potentials PET-MAD-S v1.6.0 and PET-OMat-S v1.0.0 (with D3) and a third one relaxed 370 random, grown and altered starts, and any that split or came within 4.3 Å of its periodic image was dropped. r²SCAN+rVV10 at 450 eV on a 2×2 k-mesh shifted off Γ began to relax 17 of their low structures, and went on with 6, of which 4 had the full settings. A potential also chose some of the relaxations' steps, but every structure here ends on DFT's own forces (at most 0.06 eV/Å, or 0.08 in the other relaxed methods).", "definitions": "A cluster is heaped if an atom sits on top of others, or stands over 1.2 Å above one and clearly further from the slab, so an upright one counts. Any other is called flat, and can be tilted, puckered or even three-dimensional. Either may be a saddle. One under which a bond of the slab has parted counts apart, as reacted. Reactions, alloying and defects weren't searched for. But for their difference, the energies are of the lower of flat and heaped, and a positive binding is a gain.", "known_errors": "This method missed our own marks against measurements. In r²SCAN+rVV10, dimers' binding on metals had a median error of 47% (0.09 eV; always guessing the measured median gives 34%), too strong in 6 of 14, with the right sign in 10 of 11 changes over 0.1 eV. Lone atoms' binding, nearly all on metals, had a median error of 26% (0.53 eV; always guessing the measured median gives 15%), too strong in 21 of 26, with the right sign in 48 of 62 changes over 0.1 eV. Whether the flat cluster of six is the lower gave the observed wetting in 50 of 59 pairs, and wrongly said 'wets' in 9 and 'does not wet' in 0, while guessing that metals alone are wetted gets 50. No nitride, silica or passivated face was among these. A search of twice the effort from another seed, on 25 random pairs of this sort, ended over 0.1 eV lower for 8 of 129 structures and as much higher for 1 (by at most 1.2 eV, or 11% of that one's binding against free atoms). It found 6 forms that the first hadn't, and missed 3. With a denser mesh (and a metal one layer thicker) or a wider sheet, the binding per atom of 12 clusters of four against free atoms moved by at most 0.09 eV (2%). Heaped less flat moved by at most 0.11 eV (10% of its mean size), but for one case whose new search missed the lowest heap, by 2.0 eV.", "doubts": ["Some of these results are doubtful; see the notes after them."], "note": "Its flat form's atoms differ in height by 1.2 Å, so that form isn't a level layer.", "energies_eV": {"heaped less flat, for the whole cluster (positive if flat is lower)": {"r²SCAN+rVV10": -0.01, "RPBE": 0.03, "PBEsol": 0.01}, "binding per atom, against lone adatoms": {"r²SCAN+rVV10": 1.43, "PBEsol": 1.15}, "binding of the last atom, against a lone adatom": {"r²SCAN+rVV10": 2.76, "PBEsol": 2.82}, "energy per atom over the bulk metal": {"r²SCAN+rVV10": 4.41, "RPBE": 3.97, "PBEsol": 4.34}, "binding per atom, against free atoms": {"r²SCAN+rVV10": 3.94, "RPBE": 3.69, "PBEsol": 4.81}}, "agreement_on_the_sign": {"heaped less flat, for the whole cluster (positive if flat is lower)": "too close to tell, as a value is within 0.05 eV of zero", "binding per atom, against lone adatoms": "all 2 methods agree"}, "reacted_over_the_lowest_intact_in_r²SCAN+rVV10_eV": -3.39, "structures_in_r²SCAN+rVV10": {"surface_cell_ang": [[10.35, 0.0], [-5.17, 8.96]], "flat": {"shape": "planar", "raised_atoms": 0, "distances_between_neighbours_ang": [2.27, 2.27, 2.36], "each_atom's_nearest_in_the_slab_ang": ["H 2.46", "O 2.02", "O 2.02"], "heights_over_the_clean_slab's_highest_atom_but_H_ang": [3.13, 1.96, 1.96], "largest_move_of_a_slab_atom_but_H_ang": 0.11, "bader_charge_e": 0.84, "atoms'_Hirshfeld_moments_muB": [0.2, -0.5, -0.5], "moment_of_the_cell_muB": -1.0, "work_function_eV": 3.83, "binding_within_the_cluster_lifted_off_and_frozen_eV": 8.1, "binding_of_that_frozen_cluster_to_the_slab_eV": 3.72, "distance_to_its_periodic_image_ang": 8.4, "atoms_from_its_middle_ang": ["W -0.52 0.90 0.78", "W 1.28 0.14 -0.39", "W -0.77 -1.04 -0.39"], "nearest_slab_atoms_ang": ["O -1.21 -0.92 -2.36", "O 1.40 0.59 -2.36", "H -1.08 1.87 -1.40", "H 1.36 -2.36 -1.39", "O 1.40 -2.42 -2.37"]}, "heaped": {"shape": "planar", "raised_atoms": 1, "distances_between_neighbours_ang": [2.27, 2.28, 2.37], "each_atom's_nearest_in_the_slab_ang": ["O 2.01", "H 2.58", "O 2.02"], "heights_over_the_clean_slab's_highest_atom_but_H_ang": [1.92, 3.17, 1.93], "largest_move_of_a_slab_atom_but_H_ang": 0.12, "bader_charge_e": 0.85, "atoms'_Hirshfeld_moments_muB": [0.6, -0.3, 0.6], "moment_of_the_cell_muB": 1.0, "work_function_eV": 3.81, "binding_within_the_cluster_lifted_off_and_frozen_eV": 8.09, "binding_of_that_frozen_cluster_to_the_slab_eV": 3.74, "distance_to_its_periodic_image_ang": 8.4, "atoms_from_its_middle_ang": ["W -1.27 0.15 -0.42", "W 0.48 0.87 0.83", "W 0.79 -1.01 -0.41"], "nearest_slab_atoms_ang": ["O -1.35 0.73 -2.35", "O 1.34 -0.82 -2.34", "H 1.18 2.00 -1.38", "H -1.29 -2.29 -1.36", "O -1.33 -2.34 -2.34", "Ti -0.42 -0.77 -3.51"]}, "reacted": {"shape": "planar", "distances_between_neighbours_ang": [2.27, 2.32, 2.46], "each_atom's_nearest_in_the_slab_ang": ["H 1.89, H 1.91, O 2.09, O 2.16", "O 1.97, H 1.98", "H 1.90, O 2.03"], "heights_over_the_clean_slab's_highest_atom_but_H_ang": [1.56, 1.84, 1.76], "slab_bonds_parted": {"H–O": 2}, "largest_move_of_a_slab_atom_but_H_ang": 0.24, "bader_charge_e": 2.85, "atoms'_Hirshfeld_moments_muB": [0.1, -0.3, 1.1], "moment_of_the_cell_muB": 1.0, "work_function_eV": 4.01, "distance_to_its_periodic_image_ang": 7.9, "atoms_from_its_middle_ang": ["W -1.26 0.53 -0.16", "W 0.97 0.84 0.12", "W 0.29 -1.37 0.04"], "nearest_slab_atoms_ang": ["H -1.27 -0.94 1.03", "H -0.49 1.58 1.23", "O 1.40 0.81 -1.80", "O 1.17 -2.18 -1.61", "O -1.47 -0.73 -1.81", "O -1.40 2.09 -1.64", "Ti -0.48 0.76 -2.93", "O -3.92 0.72 -1.80", "Ti -0.54 -2.27 -2.89"]}}, "lone_adatom": {"binding_against_the_free_atom_eV": {"r²SCAN+rVV10": 2.52, "PBEsol": 3.66}, "in_r²SCAN+rVV10": {"each_atom's_nearest_in_the_slab_ang": ["O 1.95, O 1.96, O 2.03"], "heights_over_the_clean_slab's_highest_atom_but_H_ang": [0.76], "largest_move_of_a_slab_atom_but_H_ang": 0.82, "bader_charge_e": 1.04, "atoms'_Hirshfeld_moments_muB": [0.5], "moment_of_the_cell_muB": 0.6, "work_function_eV": 3.23}}, "free_atom's_unpaired_electrons": {"r²SCAN+rVV10": 6.0, "RPBE": 6.0, "PBEsol": 6.0}, "bulk_metal_cohesive_energy_eV": {"r²SCAN+rVV10": 8.35, "RPBE": 7.66, "PBEsol": 9.14}, "clean_slab_in_r²SCAN+rVV10": {"work_function_eV": 3.55}, "other_runs": "Those of the lone adatom, the clean slab and the other references are in this pair's record of two atoms, and each smaller cluster's in its own.", "notes_on_the_results": {"doubts": ["With 1, 2 and 3 W a reacted structure lies lower in r²SCAN+rVV10, so the intact ones that the energies use are only metastable.", "The program questioned the state or energy of the heaped cluster in PBEsol (reoriented_spins)."]}, "run_times": ["relaxations with a learned potential, and not DFT, 3 runs (115 atoms): 1 to 19 s each on one shared H100.", "search for a cluster's structures on the learned potential PET-MAD-S v1.6.0 (115 atoms): 680 s on 8 vCPUs (AMD EPYC).", "search for a cluster's structures on the learned potential PET-OMat-S v1.0.0 (115 atoms): 560 s on 8 vCPUs (AMD EPYC).", "r²SCAN+rVV10 points of a first look at a cluster (first steps chosen on PET-MAD-S v1.6.0, corrected to them), in the DFT code, 6 runs (115 atoms): 173 to 761 s each on 16 vCPUs (AMD EPYC, Intel Xeon).", "r²SCAN+rVV10 points of a first look at a cluster (first steps chosen on PET-OMat-S v1.0.0, corrected to them), in the DFT code, 6 runs (115 atoms): 224 to 922 s each on 16 vCPUs (AMD EPYC, AMD EPYC 9755, Intel Xeon, Intel Xeon 6975P-C).", "r²SCAN+rVV10 points of a first look at a cluster, in the DFT code, 5 runs (115 atoms): 157 to 308 s each on 16 vCPUs (AMD EPYC, Intel Xeon).", "r²SCAN+rVV10 points that relax a cluster (first steps chosen on PET-OMat-S v1.0.0, corrected to them), in the DFT code (115 atoms): 822 s on 16 vCPUs (Intel Xeon).", "r²SCAN+rVV10 points that relax a cluster (first steps chosen on PET-MAD-S v1.6.0, corrected to them), in the DFT code, 3 runs (115 atoms): 195 to 402 s each on 16 vCPUs (AMD EPYC 9755, Intel Xeon).", "r²SCAN+rVV10 points that relax a cluster, with the search for lower states, in the DFT code (115 atoms): 1,441 s on 32 vCPUs (AMD EPYC 9755).", "r²SCAN+rVV10 points that relax a cluster, with the search for lower states (first steps chosen on PET-OMat-S v1.0.0, corrected to them), in the DFT code (115 atoms): 1,420 s on 32 vCPUs (Intel Xeon).", "r²SCAN+rVV10 points that relax a cluster, with the search for lower states (first steps chosen on PET-MAD-S v1.6.0, corrected to them), in the DFT code, 2 runs (115 atoms): 1,173 to 1,559 s each on 32 vCPUs (AMD EPYC 9755).", "RPBE points that relax a cluster, with the search for lower states, in the DFT code (115 atoms): 885 s on 32 vCPUs (AMD EPYC 9755).", "PBEsol points that relax a cluster, with the search for lower states, in the DFT code (115 atoms): 645 s on 32 vCPUs (AMD EPYC).", "r²SCAN+rVV10 single points of a cluster lifted off its slab, with the search for lower states, in the DFT code, 2 runs (3 atoms): 286 to 315 s each on 8 vCPUs (AMD EPYC 9755).", "RPBE points that relax a cluster, with the search for lower states (first steps chosen on PET-OMat-S v1.0.0, corrected to them), in the DFT code (115 atoms): 1,675 s on 32 vCPUs (AMD EPYC 9755).", "PBEsol points that relax a cluster, with the search for lower states (first steps chosen on PET-OMat-S v1.0.0, corrected to them), in the DFT code (115 atoms): 573 s on 32 vCPUs (Intel Xeon)."]}